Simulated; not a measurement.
{"material": "R-3m PtCoO₂(0001) on C2/c Ta₂O₅(100)", "family": "metals on semiconductors and insulators", "design": {"substrate": "Ta2O5", "film": "PtCoO2", "fit": 1}, "method": "One abrupt interface between two stoichiometric slabs in vacuum, at 0 K, with the film strained to the substrate. Indices are on the axes of each space group's standard setting. Each crystal was relaxed beforehand in r²SCAN+rVV10 in VASP. The learned potential PET-MAD ranked its faces and endings, and with D3 chose the arrangement, and but for magnetic metals and some other magnets set the film's thinning and inner displacements and each slab's far face, which DFT holds as they are. r²SCAN+rVV10 in our DFT code (PAW, 480 eV, dipole correction) relaxed up to 6 Å on each side of the interface, and the same atoms of each slab alone, for up to three pairs of endings. The values are those of the pair with the highest work of separation less the cost of its two cuts, which is the potential's less what the bare slabs gain in DFT. Band edges are those of the unstrained bulk crystals in HSE06, plus any spin–orbit shift from r²SCAN in VASP, lined up by the atoms' potentials in each slab's middle, and followed to the interface along any field there.", "check_against_measurements": {"summary": "The barriers were compared with published measurements on 249 pairs, whatever face was measured and with a pair's two barriers related by its measured gap, and were 0.45 eV off for electrons and 0.53 for holes (root mean square), with the largest misses on wide gaps. Their differences between two substrates under one metal beat predicting none, though for electrons only narrowly without the gaps of over 5 eV, but those between two metals on one substrate didn't: they were 0.44 eV off against 0.38, though 70% of those measured at 0.2 eV or more had the right sign. The works were compared with those of 62 pairs, mostly from liquid drops on ceramics or glass and then raised by 28% (the median by which the solid metals' calculated surface energies exceed their liquids' measured surface tensions), and were 0.76 J/m² too high on average, most of all on nitrides, SiC and diamond, and their differences were worse than predicting none (1.04 against 0.54 J/m²). The dipole is unchecked. Where two metals' barriers were calculated to differ by 0.65 eV or more, the measured difference was typically a third of that, so a ranking of metals is the calculation's, and may not hold in real contacts. The 25 electron barriers that were calculated at 0.6 eV or less, with 1.5 eV or more for holes, were 0.5 eV too low on average. About a fifth of the library was added after this comparison: most of its magnets, ordered alloys and semimetals, every crystal of over 24 atoms, and those with Pr, Nd or a noble gas. Eleven electron barriers with those metals, seven of them Cr's, were then 0.77 eV off, or 0.43 without Cr on BN, which was 2.2 eV too low. Three more were stopped unfinished.", "properties": {"electron barrier": {"bar": "missed, with an error in a change of substrate of 0.63 eV, against a bar of 0.40 and 1.31 for predicting no change", "least_change_taken_as_resolved": "0.65 eV"}, "hole barrier": {"bar": "missed, with an error in a change of substrate of 0.80 eV, against a bar of 0.40 and 1.71 for predicting no change", "least_change_taken_as_resolved": "0.8 eV"}}, "failed": {"a barrier's change between two metals on one substrate": "an error of 0.44 eV, against a bar of 0.40 and 0.38 for predicting no change", "work of separation": "an error in a change of 1.04 J/m², against a bar of 0.45 and 0.54 for predicting no change"}}, "known_limit": "Against measurements of liquid metals on crystals with a gap, this method's works of separation did worse than predicting no change. They are those of ideal, clean faces, and can be many times the measured ones, above all on diamond, SiC and nitrides. Our DFT code often warns that a k-mesh, which is shifted off Γ, lacks the crystal's symmetry. For 107 bulk crystals with that warning, the HSE06 gaps were within 0.1 eV of VASP's. Its effect on the slabs is untested.", "warnings": ["This is the B form of Ta₂O₅, which is made under pressure, and not the form of usual films.", "Nothing tests how far the two crystals would react in time, or whether this interface could be grown. Other faces, endings or oxygen contents can give very different values."], "substrate": {"formula": "Ta2O5", "space_group": "C2/c", "lattice_lengths_A": [12.798, 4.838, 5.511], "face": "(100)", "cells_in_the_ending": 1, "outer_planes_before_relaxing": "O₂, Ta₂ at 0.8 Å, O₂ at 1.2 Å, O₂ at 2.5 Å", "on_the_relaxed_bare_face": "each element's outermost atom lies at a depth of 0.0 Å for O and 0.8 Å for Ta", "hse06_gap_eV": 4.69, "r2scan_rvv10_gap_without_spin_orbit_coupling_eV": 3.68, "spin_orbit_coupling_included": true, "bare_ionisation_energy_eV": 8.86, "bare_electron_affinity_eV": 4.18}, "film": {"formula": "PtCoO2", "space_group": "R-3m", "lattice_lengths_A": [2.815, 2.815, 17.819], "face": "(0001)", "cells_in_the_ending": 1, "outer_planes_before_relaxing": "Pt, O at 2.0 Å, Co at 3.0 Å", "on_the_relaxed_bare_face": "each element's outermost atom lies at a depth of 0.0 Å for Pt, 2.1 Å for O and 3.0 Å for Co", "note": "The lattice lengths are the unstrained crystal's, and the bare levels the strained film's.", "bare_work_function_eV": 5.38}, "fit": "4 cells of PtCoO₂(0001) on 1 of Ta₂O₅(100), with [10-10] along [010], in 26.7 Å² and 74 atoms; the film is strained by −0.8% and −2.1% in the plane and +0.7% along its normal", "values": {"electron_barrier_eV": 2.03, "hole_barrier_eV": 2.66, "work_of_separation_J_per_m2": 2.72, "shortest_distance_across_A": 2.0, "interface_dipole_eV": -0.82}, "standard_errors": {}, "definitions": {"electron_barrier_eV": "The substrate's conduction edge less the Fermi level.", "hole_barrier_eV": "The Fermi level less the substrate's valence edge.", "work_of_separation_J_per_m2": "The energy to part the interface into two relaxed slabs, with the film still strained.", "shortest_distance_across_A": "The shortest distance between an atom of the substrate and one of the film.", "interface_dipole_eV": "How far joining raises the film's levels against the substrate's, from where a common vacuum level puts them."}, "search": ["the learned potential PET-MAD, with D3's dispersion, relaxed 32 placings of 2 pairs of endings, and has a work of separation of 2.49 J/m² for this one", "Ta₂O₅ ends, before relaxing and in one cell of its face, in O₂, Ta₂ at 0.8 Å, O₂ at 1.2 Å, O₂ at 2.5 Å", "PtCoO₂ ends, before relaxing and in one cell of its face, in Pt, O at 2.0 Å, Co at 3.0 Å"], "other_endings": [], "bonding": "shortest distance across 2.00 Å (Pt–O, the film's atom first); contacts within 1.17 times their covalent radii and 0.7 Å of both atoms' shortest: Pt–O 7.5 per nm² at 2.00 Å, Pt–Ta 7.5 per nm² at 2.79–2.80 Å", "structure": {"cell_A": [[4.838, 0.0, 0.0], [0.0, 5.511, 0.0], [0.0, 0.0, 43.2]], "symbols": "O O Ta Ta O O O O O O Ta Ta O O O O Ta Ta O O O O O O Ta Ta O O O O Ta Ta O O O O O O Ta Ta O O O Co O Pt O Co O Pt O Co O Pt O Co O Pt O Co O Pt O Co O Pt O Co O Pt O Co O Pt", "substrate_atoms": 42, "positions_from_the_learned_potential_A": [[0.14, 5.14, 6.91], [4.69, 2.39, 6.91], [1.07, 3.65, 7.72], [3.75, 0.89, 7.72], [2.27, 2.12, 7.72], [2.56, 4.88, 7.72], [4.34, 0.99, 9.51], [0.49, 3.74, 9.51], [2.7, 2.86, 10.85], [2.14, 0.11, 10.85], [3.64, 1.34, 11.24], [1.2, 4.09, 11.24], [4.49, 5.05, 12.06], [0.35, 2.29, 12.06], [2.77, 1.22, 13.16], [2.07, 3.98, 13.16], [3.61, 4.94, 13.98], [1.23, 2.19, 13.98], [4.56, 3.41, 14.37], [0.27, 0.66, 14.37], [1.96, 2.55, 15.71], [2.88, 5.3, 15.71], [0.27, 4.44, 17.06], [4.56, 1.68, 17.06], [1.23, 2.91, 17.44], [3.61, 0.15, 17.44], [2.07, 1.12, 18.26], [2.77, 3.88, 18.26], [0.35, 2.8, 19.37], [4.49, 0.05, 19.37], [1.2, 0.98, 20.16], [3.64, 3.74, 20.16], [2.13, 4.97, 20.57], [2.7, 2.22, 20.57], [4.35, 4.13, 21.91], [0.48, 1.38, 21.91], [2.71, 0.54, 23.33], [2.12, 3.29, 23.32], [3.63, 4.43, 23.63], [1.21, 1.67, 23.62], [4.61, 2.8, 24.42], [0.23, 0.05, 24.42], [1.6, 0.04, 36.29], [2.41, 4.17, 35.4], [3.22, 2.8, 34.39], [3.22, 2.79, 32.42], [3.22, 2.8, 30.42], [1.61, 0.04, 29.44], [2.42, 4.17, 28.5], [2.52, 4.22, 26.3], [1.6, 2.8, 36.29], [2.41, 1.42, 35.4], [3.22, 0.04, 34.39], [3.22, 0.04, 32.42], [3.22, 0.04, 30.42], [1.61, 2.79, 29.44], [2.43, 1.42, 28.5], [2.32, 1.46, 26.3], [4.02, 1.42, 36.29], [4.83, 0.04, 35.4], [0.81, 4.17, 34.39], [0.8, 4.17, 32.42], [0.79, 4.17, 30.42], [4.03, 1.42, 29.43], [0.0, 0.04, 28.44], [0.06, 0.04, 26.43], [4.02, 4.17, 36.29], [4.83, 2.8, 35.4], [0.81, 1.42, 34.39], [0.8, 1.42, 32.42], [0.8, 1.42, 30.42], [4.02, 4.17, 29.43], [0.0, 2.79, 28.44], [4.78, 2.79, 26.43]], "relaxed_positions_A": [[0.14, 5.14, 6.91], [4.69, 2.39, 6.91], [1.07, 3.65, 7.72], [3.75, 0.89, 7.72], [2.27, 2.12, 7.72], [2.56, 4.88, 7.72], [4.34, 0.99, 9.51], [0.49, 3.74, 9.51], [2.7, 2.86, 10.85], [2.14, 0.11, 10.85], [3.64, 1.34, 11.24], [1.2, 4.09, 11.24], [4.49, 5.05, 12.06], [0.35, 2.29, 12.06], [2.77, 1.22, 13.16], [2.07, 3.98, 13.16], [3.61, 4.94, 13.98], [1.23, 2.19, 13.98], [4.56, 3.41, 14.37], [0.27, 0.66, 14.37], [1.96, 2.55, 15.71], [2.88, 5.3, 15.71], [0.27, 4.44, 17.06], [4.56, 1.68, 17.06], [1.23, 2.91, 17.44], [3.61, 0.15, 17.44], [2.07, 1.12, 18.26], [2.77, 3.88, 18.26], [0.35, 2.81, 19.36], [4.49, 0.05, 19.36], [1.19, 1.02, 20.18], [3.65, 3.77, 20.18], [2.15, 5.0, 20.57], [2.69, 2.25, 20.57], [4.39, 4.12, 21.91], [0.45, 1.36, 21.91], [2.7, 0.51, 23.25], [2.14, 3.27, 23.25], [3.61, 4.42, 23.63], [1.24, 1.66, 23.64], [4.64, 2.83, 24.42], [0.2, 0.08, 24.43], [1.6, 0.11, 36.32], [2.41, 4.24, 35.43], [3.23, 2.86, 34.41], [3.22, 2.86, 32.44], [3.22, 2.86, 30.44], [1.62, 0.11, 29.46], [2.42, 4.24, 28.51], [2.55, 4.38, 26.23], [1.6, 2.86, 36.32], [2.41, 1.49, 35.43], [3.23, 0.11, 34.41], [3.22, 0.11, 32.44], [3.23, 0.1, 30.44], [1.62, 2.86, 29.45], [2.43, 1.48, 28.51], [2.28, 1.63, 26.22], [4.02, 1.49, 36.32], [4.83, 0.11, 35.43], [0.81, 4.24, 34.41], [0.8, 4.24, 32.44], [0.79, 4.24, 30.44], [4.03, 1.48, 29.45], [0.02, 0.1, 28.44], [0.09, 0.09, 26.43], [4.02, 4.24, 36.32], [4.83, 2.86, 35.43], [0.81, 1.49, 34.41], [0.8, 1.48, 32.44], [0.8, 1.48, 30.44], [4.02, 4.24, 29.44], [-0.01, 2.86, 28.44], [4.74, 2.84, 26.43]], "largest_force_eV_per_A": 0.078}, "run_times": ["structure search with the learned potential PET-MAD and D3 (74 atoms): 132 s on 16 vCPUs (Intel Xeon).", "r²SCAN+rVV10 potentials and edges of a bulk crystal in our DFT code (14 atoms): 9 s on 16 vCPUs (Intel Xeon).", "HSE06 band edges of a bulk crystal in our DFT code (14 atoms): 10 s on 16 vCPUs (AMD EPYC).", "r²SCAN+rVV10 relaxation of a slab in our DFT code, 3 runs (32 to 74 atoms): 40 to 267 s each on 16 vCPUs (AMD EPYC, Intel Xeon).", "r²SCAN+rVV10 single point of a slab in our DFT code, 3 runs (32 to 74 atoms): 34 to 118 s each on 16 vCPUs (AMD EPYC)."]}